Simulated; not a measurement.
{"property": "nucleation of a metal on a surface: a small cluster, flat against heaped", "metal": "Sb", "atoms": 2, "substrate": "monolayer WS₂", "series": ["Sb clusters on monolayer WS₂, by the number of atoms", "Clusters of 2 atoms on monolayer WS₂, by the metal", "Clusters of 2 Sb atoms, by the substrate"], "slab": "It's one free-standing layer. Its cell has 48 atoms.", "method": "Plane-wave PAW DFT, with a dipole correction, a 2×2 k-mesh and 0.03 eV of Gaussian smearing, from which the energies are extrapolated to none. r²SCAN+rVV10 (cutoff 450 eV) chose the structures. PBEsol (420 eV) and rev-vdW-DF2 (420 eV) relaxed those again wherever they give a value, with no wider search. Each of these has its own lattice constant. HSE06+D3(BJ) (420 eV) gives single points on r²SCAN+rVV10's structures. In the DFT code each final energy had a search for lower electronic states with collinear spins, which doesn't try every magnetic order. There is no spin–orbit, zero-point or thermal term, and no vibrations were calculated. The free atom is in each method's lowest state, which needn't be the real atom's.", "search": "The learned potentials PET-MAD-S v1.6.0 and PET-OMat-S v1.0.0 (with D3) and a third one relaxed 350 random, grown and altered starts, and any that split or came within 4.3 Å of its periodic image was dropped. r²SCAN+rVV10 at 450 eV on a 1×1 k-mesh shifted off Γ began to relax 11 of their low structures, and went on with 7, of which 5 had the full settings. A potential also chose some of the relaxations' steps, but every structure here ends on DFT's own forces (at most 0.06 eV/Å, or 0.08 in the other relaxed methods).", "definitions": "A cluster is heaped if an atom sits on top of others, or stands over 1.2 Å above one and clearly further from the slab, so an upright one counts. Any other is called flat, and can be tilted, puckered or even three-dimensional. Either may be a saddle. One under which a bond of the slab has parted counts apart, as reacted. Reactions, alloying and defects weren't searched for. But for their difference, the energies are of the lower of flat and heaped, and a positive binding is a gain.", "known_errors": "This method missed our own marks against measurements. In r²SCAN+rVV10, dimers' binding on metals had a median error of 47% (0.09 eV; always guessing the measured median gives 34%), too strong in 6 of 14, with the right sign in 10 of 11 changes over 0.1 eV. Lone atoms' binding, nearly all on metals, had a median error of 26% (0.53 eV; always guessing the measured median gives 15%), too strong in 21 of 26, with the right sign in 48 of 62 changes over 0.1 eV. Whether the flat cluster of six is the lower gave the observed wetting in 50 of 59 pairs, and wrongly said 'wets' in 9 and 'does not wet' in 0, while guessing that metals alone are wetted gets 50. No nitride, silica or passivated face was among these. A search of twice the effort from another seed, on 25 random pairs of this sort, ended over 0.1 eV lower for 8 of 129 structures and as much higher for 1 (by at most 1.2 eV, or 11% of that one's binding against free atoms). It found 6 forms that the first hadn't, and missed 3. With a denser mesh (and a metal one layer thicker) or a wider sheet, the binding per atom of 12 clusters of four against free atoms moved by at most 0.09 eV (2%). Heaped less flat moved by at most 0.11 eV (10% of its mean size), but for one case whose new search missed the lowest heap, by 2.0 eV.", "energies_eV": {"heaped less flat, for the whole cluster (positive if flat is lower)": {"r²SCAN+rVV10": 0.07, "PBEsol": 0.02, "HSE06+D3(BJ)": 0.18}, "binding per atom, against lone adatoms": {"r²SCAN+rVV10": 1.34, "PBEsol": 1.62, "rev-vdW-DF2": 1.54, "HSE06+D3(BJ)": 1.3}, "binding of the last atom, against a lone adatom": {"r²SCAN+rVV10": 2.68, "PBEsol": 3.24, "rev-vdW-DF2": 3.09, "HSE06+D3(BJ)": 2.6}, "binding per atom, against free atoms": {"r²SCAN+rVV10": 1.58, "PBEsol": 1.82, "rev-vdW-DF2": 1.83, "HSE06+D3(BJ)": 1.75}}, "agreement_on_the_sign": {"heaped less flat, for the whole cluster (positive if flat is lower)": "too close to tell, as a value is within 0.05 eV of zero", "binding per atom, against lone adatoms": "all 4 methods agree"}, "changes_of_form": ["In rev-vdW-DF2 the heaped cluster became flat."], "structures_in_r²SCAN+rVV10": {"surface_cell_ang": [[12.68, 0.0], [6.34, 10.98]], "flat": {"shape": "a line", "raised_atoms": 0, "distances_between_neighbours_ang": [2.49], "each_atom's_nearest_in_the_slab_ang": ["S 3.65", "S 3.75"], "heights_over_the_clean_slab's_highest_atom_but_H_ang": [3.62, 3.4], "largest_move_of_a_slab_atom_but_H_ang": 0.01, "bader_charge_e": 0.07, "atoms'_Hirshfeld_moments_muB": [0.0, 0.0], "moment_of_the_cell_muB": 0.0, "highest_filled_and_lowest_empty_level_on_the_mesh_from_the_vacuum_eV": [-5.71, -3.79], "binding_within_the_cluster_lifted_off_and_frozen_eV": 2.82, "binding_of_that_frozen_cluster_to_the_slab_eV": 0.33, "distance_to_its_periodic_image_ang": 10.5, "atoms_from_its_middle_ang": ["Sb 1.04 0.66 0.11", "Sb -1.04 -0.66 -0.11"], "nearest_slab_atoms_ang": ["S 1.50 0.83 -3.51", "S -0.09 -1.93 -3.51", "S -1.68 0.83 -3.51"]}, "heaped": {"shape": "a line", "raised_atoms": 1, "distances_between_neighbours_ang": [2.48], "each_atom's_nearest_in_the_slab_ang": ["S 5.01", "S 3.58"], "heights_over_the_clean_slab's_highest_atom_but_H_ang": [4.99, 3.26], "largest_move_of_a_slab_atom_but_H_ang": 0.0, "bader_charge_e": 0.04, "atoms'_Hirshfeld_moments_muB": [0.0, 0.0], "moment_of_the_cell_muB": 0.0, "highest_filled_and_lowest_empty_level_on_the_mesh_from_the_vacuum_eV": [-5.84, -3.72], "binding_within_the_cluster_lifted_off_and_frozen_eV": 2.82, "binding_of_that_frozen_cluster_to_the_slab_eV": 0.26, "distance_to_its_periodic_image_ang": 11.3, "atoms_from_its_middle_ang": ["Sb 0.02 -0.89 0.86", "Sb -0.02 0.89 -0.86"], "nearest_slab_atoms_ang": ["S -0.02 -0.58 -4.13", "S -1.60 2.17 -4.13", "S 1.57 2.17 -4.13"]}}, "states_in_HSE06+D3(BJ)": {"flat": {"moment_of_the_cell_muB": 0.0, "highest_filled_and_lowest_empty_level_on_the_mesh_from_the_vacuum_eV": [-5.9, -3.56]}, "heaped": {"moment_of_the_cell_muB": 0.0, "highest_filled_and_lowest_empty_level_on_the_mesh_from_the_vacuum_eV": [-6.05, -3.51]}, "clean slab": {"band_edges_from_the_vacuum_on_a_3x3_mesh_through_Gamma_eV": [-6.12, -3.79]}, "D3's_part_of_heaped_less_flat_which_can_jump_with_coordination_eV": 0.19}, "lone_adatom": {"binding_against_the_free_atom_eV": {"r²SCAN+rVV10": 0.23, "PBEsol": 0.2, "rev-vdW-DF2": 0.29, "HSE06+D3(BJ)": 0.45}, "in_r²SCAN+rVV10": {"each_atom's_nearest_in_the_slab_ang": ["S 3.62"], "heights_over_the_clean_slab's_highest_atom_but_H_ang": [3.13], "largest_move_of_a_slab_atom_but_H_ang": 0.01, "bader_charge_e": 0.07, "atoms'_Hirshfeld_moments_muB": [2.7], "moment_of_the_cell_muB": 3.0, "highest_filled_and_lowest_empty_level_on_the_mesh_from_the_vacuum_eV": [-5.51, -3.76]}}, "free_atom's_unpaired_electrons": {"r²SCAN+rVV10": 3.0, "PBEsol": 3.0, "rev-vdW-DF2": 3.0, "HSE06+D3(BJ)": 3.0}, "clean_slab_in_r²SCAN+rVV10": {"band_edges_from_the_vacuum_on_a_3x3_mesh_through_Gamma_eV": [-5.95, -3.98]}, "run_times": ["relaxations with a learned potential, and not DFT, 5 runs (49 to 50 atoms): 1 to 7 s each on one shared H100.", "search for a cluster's structures on the learned potential PET-MAD-S v1.6.0, 2 runs (49 to 50 atoms): 97 to 162 s each on 8 vCPUs (AMD EPYC).", "search for a cluster's structures on the learned potential PET-OMat-S v1.0.0, 2 runs (49 to 50 atoms): 61 to 165 s each on 8 vCPUs (AMD EPYC, Intel Xeon).", "r²SCAN+rVV10 points of a first look at a cluster, in the DFT code, 6 runs (49 to 50 atoms): 94 to 293 s each on 8 vCPUs (AMD EPYC, Intel Xeon).", "r²SCAN+rVV10 points of a first look at a cluster (first steps chosen on PET-MAD-S v1.6.0, corrected to them), in the DFT code, 6 runs (49 to 50 atoms): 73 to 562 s each on 8 vCPUs (AMD EPYC, AMD EPYC 9755, Intel Xeon).", "r²SCAN+rVV10 points of a first look at a cluster (first steps chosen on PET-OMat-S v1.0.0, corrected to them), in the DFT code, 7 runs (49 to 50 atoms): 81 to 739 s each on 8 vCPUs (AMD EPYC, Intel Xeon).", "r²SCAN+rVV10 points that relax a cluster (first steps chosen on PET-MAD-S v1.6.0, corrected to them), in the DFT code (50 atoms): 21 s on 8 vCPUs (AMD EPYC 9755).", "r²SCAN+rVV10 points that relax a cluster (first steps chosen on PET-OMat-S v1.0.0, corrected to them), in the DFT code (50 atoms): 34 s on 8 vCPUs (AMD EPYC 9755).", "r²SCAN+rVV10 points that relax a cluster, with the search for lower states (first steps chosen on PET-MAD-S v1.6.0, corrected to them), in the DFT code, 3 runs (50 atoms): 239 to 414 s each on 16 vCPUs (AMD EPYC 9755, Intel Xeon).", "r²SCAN+rVV10 points that relax a cluster, with the search for lower states, in the DFT code, 2 runs (49 to 50 atoms): 345 to 563 s each on 16 vCPUs (AMD EPYC 9755, Intel Xeon 6975P-C).", "r²SCAN+rVV10 points that relax a cluster, with the search for lower states (first steps chosen on PET-OMat-S v1.0.0, corrected to them), in the DFT code, 2 runs (49 to 50 atoms): 306 to 373 s each on 16 vCPUs (AMD EPYC 9755, Intel Xeon 6975P-C).", "PBEsol points that relax a cluster, with the search for lower states, in the DFT code, 2 runs (49 to 50 atoms): 157 to 243 s each on 16 vCPUs (Intel Xeon).", "rev-vdW-DF2 points that relax a cluster, with the search for lower states, in the DFT code, 2 runs (49 to 50 atoms): 220 to 266 s each on 16 vCPUs (Intel Xeon).", "HSE06+D3(BJ) single point of a cluster on its slab, with the search for lower states, in the DFT code, 3 runs (49 to 50 atoms): 619 to 911 s each on 32 vCPUs (AMD EPYC, AMD EPYC 9755, Intel Xeon).", "r²SCAN+rVV10 single points of a cluster lifted off its slab, with the search for lower states, in the DFT code, 2 runs (2 atoms): 118 to 129 s each on 8 vCPUs (Intel Xeon).", "PBEsol points that relax a cluster, with the search for lower states (first steps chosen on PET-MAD-S v1.6.0, corrected to them), in the DFT code (50 atoms): 161 s on 16 vCPUs (AMD EPYC).", "rev-vdW-DF2 points that relax a cluster, with the search for lower states (first steps chosen on PET-MAD-S v1.6.0, corrected to them), in the DFT code (50 atoms): 237 s on 16 vCPUs (AMD EPYC).", "r²SCAN+rVV10 scan of a sheet's lattice constant in the DFT code (3 atoms): 13 s on 8 vCPUs (AMD EPYC).", "r²SCAN+rVV10 relaxation of a clean slab (48 atoms): 75 s on 16 vCPUs (AMD EPYC).", "test of whether clusters break a slab's bonds, on the learned potential PET-MAD-S v1.6.0 (52 atoms): 88 s on 4 vCPUs (AMD EPYC).", "test of whether clusters break a slab's bonds, on the learned potential PET-OMat-S v1.0.0 (52 atoms): 71 s on 4 vCPUs (Intel Xeon).", "drawing of a cluster's random starts, 14 runs (49 to 54 atoms): 3 to 5 s each on 4 vCPUs (AMD EPYC, Intel Xeon).", "PBEsol scan of a sheet's lattice constant in the DFT code (3 atoms): 12 s on 8 vCPUs (AMD EPYC).", "PBEsol relaxation of a clean slab, 2 runs (48 atoms): 8 to 68 s each on 16 vCPUs (AMD EPYC).", "rev-vdW-DF2 scan of a sheet's lattice constant in the DFT code (3 atoms): 23 s on 8 vCPUs (AMD EPYC).", "rev-vdW-DF2 relaxation of a clean slab, 2 runs (48 atoms): 11 to 86 s each on 16 vCPUs (AMD EPYC, Intel Xeon).", "r²SCAN+rVV10 single point of a clean slab, with the search for lower states, in the DFT code (48 atoms): 66 s on 16 vCPUs (AMD EPYC).", "r²SCAN+rVV10 states of a free atom in the DFT code (1 atoms): 40 s on 8 vCPUs (AMD EPYC).", "r²SCAN+rVV10 single point of a clean slab, for its band edges, in the DFT code (48 atoms): 8 s on one H200.", "PBEsol single point of a clean slab, with the search for lower states, in the DFT code (48 atoms): 32 s on 16 vCPUs (AMD EPYC).", "PBEsol states of a free atom in the DFT code (1 atoms): 12 s on 8 vCPUs (AMD EPYC).", "rev-vdW-DF2 single point of a clean slab, with the search for lower states, in the DFT code (48 atoms): 40 s on 16 vCPUs (AMD EPYC).", "rev-vdW-DF2 states of a free atom in the DFT code (1 atoms): 35 s on 8 vCPUs (Intel Xeon).", "HSE06+D3(BJ) single point of a clean slab, with the search for lower states, in the DFT code (48 atoms): 23 s on one H200.", "HSE06+D3(BJ) states of a free atom in the DFT code (1 atoms): 36 s on 8 vCPUs (Intel Xeon).", "HSE06+D3(BJ) single point of a clean slab, for its band edges, in the DFT code (48 atoms): 8 s on one H200."]}